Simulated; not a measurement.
{"property": "wetting of a surface by a metal: the energies of its first pseudomorphic layers", "metal": "Hf", "substrate": "Mo(100)", "series": ["Whole layers on Mo(100), by the metal", "Whole layers of Hf, by the substrate"], "slab": "The slab was cut from the bulk crystal, and its lowest 2 atoms are held. Its cell has 10 atoms.", "method": "Plane-wave PAW DFT, with a dipole correction, a 15×15 k-mesh and 0.15 eV of Gaussian smearing, from which the energies are extrapolated to none. r²SCAN+rVV10 (cutoff 450 eV) chose the structures. PBEsol (420 eV), rev-vdW-DF2 (420 eV) and RPBE (420 eV) relaxed those again wherever they give a value, with no wider search. Each of these has its own lattice constant. In the DFT code each final energy had a search for lower electronic states with collinear spins, which doesn't try every magnetic order. There is no spin–orbit, zero-point or thermal term, and no vibrations were calculated. The free atom is in each method's lowest state, which needn't be the real atom's.", "search": "Each layer has one atom in the face's smallest cell. It was relaxed from each deep hollow of the best stack so far. Each method then relaxed the best again from a shifted start with no symmetry, while the other places may be saddles. The buried layer began as the first, with its atom and the substrate's top one swapped. The face's smallest cell allows nothing with a longer period, such as a slightly denser or looser layer, a dislocation, a ripple, or an alloy or antiferromagnetic order within a layer, any of which could lie lower. The clean face is unreconstructed too, which favours wetting where the real one reconstructs.", "definitions": "A layer's energy is the best stack's with it less the best without it, for each atom, over the unstrained bulk metal. If the first is negative, a whole layer is lower than large islands on this bare surface, so the metal wets it in equilibrium. If it's positive, this pseudomorphic layer alone doesn't wet.", "known_errors": "This method missed our own mark against measurements. In r²SCAN+rVV10 the first layer's sign gave the observed growth in 29 of 35 pairs, and wrongly said 'wets' in 1 and 'does not wet' in 5, while guessing that metals alone are wetted gets 29. Most of the latter misses are cobalt's. Real growth needn't be in equilibrium, and no nitride or carbide was among those pairs. On twelve of their own faces, metals' layers, which should be zero, were within 0.04 eV of it (about 1% of their cohesive energies). The smallest cell can hold a layer that isn't stable. Growing a stack layer by layer can miss a lower one. ", "doubts": ["Some of these results are doubtful; see the notes after them."], "layers'_energies_over_the_bulk_metal_eV": {"layer 1": {"r²SCAN+rVV10": -1.25, "PBEsol": -1.21, "rev-vdW-DF2": -1.18, "RPBE": -1.06}, "layer 2": {"r²SCAN+rVV10": 0.08, "PBEsol": 0.08, "rev-vdW-DF2": 0.07, "RPBE": 0.1}, "layer 3": {"r²SCAN+rVV10": 0.13, "PBEsol": 0.09, "rev-vdW-DF2": 0.09, "RPBE": 0.11}}, "agreement_on_the_sign": {"layer 1": "all 4 methods agree", "layer 2": "all 4 methods agree", "layer 3": "all 4 methods agree"}, "first_layer's_change_of_the_surface_energy_J_per_m2": {"r²SCAN+rVV10": -2.03, "PBEsol": -1.98, "rev-vdW-DF2": -1.9, "RPBE": -1.69}, "first_layer's_binding_against_free_atoms_eV": {"r²SCAN+rVV10": 7.94, "PBEsol": 8.27, "rev-vdW-DF2": 7.66, "RPBE": 6.96}, "first_layer_buried_under_the_substrate's_top_layer_over_lying_on_it_eV": {"r²SCAN+rVV10": 1.23, "PBEsol": 1.37, "rev-vdW-DF2": 1.29, "RPBE": 1.21}, "free_atom's_unpaired_electrons": {"r²SCAN+rVV10": 2.0, "PBEsol": 2.0, "rev-vdW-DF2": 2.0, "RPBE": 2.0}, "bulk_metal_cohesive_energy_eV": {"r²SCAN+rVV10": 6.69, "PBEsol": 7.06, "rev-vdW-DF2": 6.48, "RPBE": 5.89}, "in_r²SCAN+rVV10": {"surface_cell_ang": [[3.143, 0.0], [0.0, 3.143]], "bulk_metal": "hcp, with a = 3.186 Å and c = 5.025 Å", "principal_strains_of_the_layers_percent": {"against fcc (100) at the same volume per atom": [-0.2, -0.2]}, "clean_slab": {"work_function_eV": 3.92}, "with 1 layer": {"neighbours_beneath_from_the_first_layer_up": ["4 Mo at 2.79 Å and 1 Mo at 3.20 Å, and straight above Mo at a depth of 3.20 Å"], "bader_charges_from_the_first_layer_up_e": [0.7], "Hirshfeld_moments_from_the_first_layer_up_muB": [0.17], "top_layer's_d_band_centre_within_-10_to_8_eV_of_the_Fermi_level_eV": 1.49, "work_function_eV": 3.95, "atoms_ang": ["Mo 0.000 0.000 2.000", "Mo 1.572 1.572 3.572", "Mo 0.000 0.000 5.138", "Mo 1.572 1.572 6.691", "Mo 0.000 0.000 8.291", "Mo 1.572 1.572 9.837", "Mo 0.000 0.000 11.443", "Mo 1.572 1.572 12.961", "Mo 0.000 0.000 14.602", "Mo 1.572 1.572 16.123", "Hf 3.143 3.143 17.803"]}, "with 2 layers": {"neighbours_beneath_from_the_first_layer_up": ["3 Mo at 2.88 Å, 1 Mo at 2.89 Å and 1 Mo at 3.32 Å, and straight above Mo at a depth of 3.32 Å", "4 Hf at 3.02 Å, and straight above Mo at a depth of 3.88 Å"], "bader_charges_from_the_first_layer_up_e": [0.8, -0.22], "Hirshfeld_moments_from_the_first_layer_up_muB": [0.02, 0.59], "top_layer's_d_band_centre_within_-10_to_8_eV_of_the_Fermi_level_eV": 1.92, "work_function_eV": 4.27, "atoms_ang": ["Mo 0.000 0.000 2.000", "Mo 1.572 1.572 3.572", "Mo 0.000 0.000 5.137", "Mo 1.572 1.572 6.696", "Mo 0.000 0.000 8.291", "Mo 1.571 1.571 9.835", "Mo -0.002 -0.002 11.442", "Mo 1.569 1.569 12.973", "Mo -0.004 -0.004 14.604", "Mo 1.568 1.568 16.089", "Hf 3.140 3.140 17.928", "Hf 4.712 4.712 19.969"]}, "with 3 layers": {"neighbours_beneath_from_the_first_layer_up": ["4 Mo at 2.86 Å and 1 Mo at 3.29 Å, and straight above Mo at a depth of 3.29 Å", "4 Hf at 3.14 Å, and straight above Mo at a depth of 4.02 Å", "4 Hf at 3.03 Å, and straight above Hf at a depth of 4.28 Å"], "Hirshfeld_moments_from_the_first_layer_up_muB": [0.1, 0.08, 0.6], "top_layer's_d_band_centre_within_-10_to_8_eV_of_the_Fermi_level_eV": 1.75, "work_function_eV": 4.25, "atoms_ang": ["Mo 0.000 0.000 2.000", "Mo 1.572 1.572 3.572", "Mo 0.000 0.000 5.137", "Mo 1.571 1.571 6.696", "Mo -0.002 -0.002 8.293", "Mo 1.569 1.569 9.836", "Mo -0.003 -0.003 11.446", "Mo 1.568 1.568 12.971", "Mo -0.004 -0.004 14.606", "Mo 1.568 1.568 16.093", "Hf 3.139 3.139 17.895", "Hf 4.710 4.710 20.116", "Hf 6.282 6.282 22.180"]}, "with the buried layer": {"top_atoms_ang": ["Mo 1.572 1.572 13.019", "Mo 0.000 0.000 14.522", "Hf 1.572 1.572 16.309", "Mo 3.144 3.144 18.001"]}}, "notes_on_the_results": {"doubts": ["The clean slab is magnetic in r²SCAN+rVV10, which may be an artefact, and the energies there include whatever of that magnetism the metal quenches."]}, "run_times": ["r²SCAN+rVV10 relaxation of a bulk metal in the DFT code, 2 runs (1 to 2 atoms): 9 to 16 s each on 8 vCPUs (AMD EPYC).", "r²SCAN+rVV10 relaxation of a clean slab (10 atoms): 305 s on 16 vCPUs (AMD EPYC).", "r²SCAN+rVV10 relaxation of whole layers, with the search for lower states, in the DFT code, 4 runs (11 to 13 atoms): 466 to 874 s each on 8 vCPUs (AMD EPYC).", "r²SCAN+rVV10 relaxation of whole layers from a shifted start, with no symmetry, in the DFT code, 8 runs (11 to 13 atoms): 289 to 468 s each on 8 vCPUs (AMD EPYC).", "PBEsol relaxation of a bulk metal in the DFT code, 2 runs (1 to 2 atoms): 7 to 10 s each on 8 vCPUs (AMD EPYC).", "PBEsol relaxation of a clean slab (10 atoms): 18 s on 16 vCPUs (AMD EPYC).", "PBEsol relaxation of whole layers, with the search for lower states, in the DFT code, 4 runs (11 to 13 atoms): 99 to 308 s each on 8 vCPUs (AMD EPYC).", "PBEsol relaxation of whole layers from a shifted start, with no symmetry, in the DFT code, 4 runs (11 to 13 atoms): 73 to 218 s each on 8 vCPUs (AMD EPYC).", "rev-vdW-DF2 relaxation of a bulk metal in the DFT code, 2 runs (1 to 2 atoms): 7 to 12 s each on 8 vCPUs (AMD EPYC).", "rev-vdW-DF2 relaxation of a clean slab (10 atoms): 24 s on 16 vCPUs (AMD EPYC).", "rev-vdW-DF2 relaxation of whole layers, with the search for lower states, in the DFT code, 4 runs (11 to 13 atoms): 125 to 333 s each on 8 vCPUs (AMD EPYC).", "rev-vdW-DF2 relaxation of whole layers from a shifted start, with no symmetry, in the DFT code, 4 runs (11 to 13 atoms): 77 to 210 s each on 8 vCPUs (AMD EPYC).", "RPBE relaxation of a bulk metal in the DFT code, 2 runs (1 to 2 atoms): 7 to 22 s each on 8 vCPUs (AMD EPYC).", "RPBE relaxation of a clean slab (10 atoms): 20 s on 16 vCPUs (AMD EPYC).", "RPBE relaxation of whole layers, with the search for lower states, in the DFT code, 4 runs (11 to 13 atoms): 200 to 415 s each on 8 vCPUs (AMD EPYC).", "RPBE relaxation of whole layers from a shifted start, with no symmetry, in the DFT code, 4 runs (11 to 13 atoms): 178 to 266 s each on 8 vCPUs (AMD EPYC).", "r²SCAN+rVV10 single point of a clean slab, with the search for lower states, in the DFT code (10 atoms): 146 s on 16 vCPUs (AMD EPYC).", "r²SCAN+rVV10 states of a free atom in the DFT code (1 atoms): 61 s on 8 vCPUs (AMD EPYC).", "PBEsol single point of a clean slab, with the search for lower states, in the DFT code (10 atoms): 52 s on 16 vCPUs (AMD EPYC).", "PBEsol states of a free atom in the DFT code (1 atoms): 22 s on 8 vCPUs (AMD EPYC).", "rev-vdW-DF2 single point of a clean slab, with the search for lower states, in the DFT code (10 atoms): 54 s on 16 vCPUs (AMD EPYC).", "rev-vdW-DF2 states of a free atom in the DFT code (1 atoms): 70 s on 8 vCPUs (Intel Xeon).", "RPBE single point of a clean slab, with the search for lower states, in the DFT code (10 atoms): 62 s on 16 vCPUs (AMD EPYC).", "RPBE states of a free atom in the DFT code (1 atoms): 27 s on 8 vCPUs (AMD EPYC)."]}